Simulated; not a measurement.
{"formula": "Tl2CmP2S7", "space_group": "C2/m", "property": "effective masses", "method": {"name": "r²SCAN+rVV10 without spin–orbit coupling or phonons, as the bare bands' conductivity masses, averaged over each edge's carriers at 300 K", "program": "The DFT code and BoltzTraP2 26.3.1", "known_error": "We have no test on magnets or on f bands, whose masses depend strongly on the functional."}, "notes": ["A carrier's mass is the harmonic mean over directions.", "The distance to the next band is the least at one k-point, among the states within 0.1 eV of the edge.", "The moments are held in their order, which a real crystal may have lost at 300 K. Another order, even of nearly the same energy, can halve or double a heavy mass.", "In reality an actinide's 5f bands are much changed by spin–orbit coupling and by correlation, which are left out, so the figures for any edge that is made of them are only a rough guide.", "Coordinates of k are in the reciprocal axes of the conventional cell.", "The remaining notes are on the crystal's structure and ground state.", "Nearly all the compounds of Cm from which the hull is built are copies of like elements' compounds, so a missing competing phase is likelier than usual.", "The gap in r²SCAN+rVV10 is typically 20 to 30% too narrow, by our tests.", "r²SCAN+rVV10 can choose the wrong magnetic order, or give one to a crystal that really has none."], "caution": "The crystal's structure or ground state is in some doubt; see the notes after the results.", "values": {"electron_mass_mₑ": 1.2, "electron_masses_by_direction_mₑ": {"along b": 0.68, "at 8° from the normal to the ab plane": 1.4, "at 8° from a": 3.3}, "electron_density_of_states_mass_mₑ": 1.8, "effective_density_of_conduction_states_at_300_K_per_cm3": 5.9e+19, "conduction_bottom_at": "near k = (0.73, 0, −0.42)", "distance_to_the_next_conduction_band_of_its_spin_eV": 0.06, "hole_mass_mₑ": 1.2, "hole_masses_by_direction_mₑ": {"along b": 0.49, "at 5° from the normal to the bc plane": 4.5, "at 5° from c": 7.1}, "hole_density_of_states_mass_mₑ": 2.7, "effective_density_of_valence_states_at_300_K_per_cm3": 1.1e+20, "valence_top_at": "near k = (0.32, 0, −0.41)", "distance_to_the_next_valence_band_of_its_spin_eV": 0.1}, "structure": {"cell": {"a": 20.521, "b": 6.628, "c": 9.274, "beta": 108.58}, "sites": [["Tl", "4i", 0.0126, 0, 0.2584], ["Tl", "4i", 0.3189, 0, 0.6874], ["Cm", "4i", 0.3428, 0, 0.1618], ["P", "4i", 0.1644, 0, 0.057], ["P", "4i", 0.4507, 0, 0.5235], ["S", "4i", 0.2186, 0, 0.9048], ["S", "4i", 0.2301, 0, 0.274], ["S", "4i", 0.4781, 0, 0.7504], ["S", "8j", 0.1004, 0.25, 0.5799], ["S", "8j", 0.1017, 0.2461, 0.0195]], "relaxed_in": "r²SCAN+rVV10", "starting_structure": "a guess, made by putting other elements into another crystal's structure, with its cell estimated from like compounds, by learned potentials and a fit to DFT's volumes"}, "ground_state": {"method": "r²SCAN+rVV10", "program": "dft", "energy_above_hull_meV_per_atom": 0, "magnetic_order": "antiferromagnetic", "kind_of_order_is_decided_in_this_method": false}, "notes_on_the_results": {"notes": ["The remaining notes are on the crystal's structure and ground state.", "The magnetic order is undecided, since the lowest states are too close to rank with confidence.", "The gap depends on the order: in r²SCAN+rVV10 and on the same k-points, another state, with a net moment of 7.0 μB per formula unit, has a gap that is 0.10 eV narrower."]}, "run_times": {"this_property": ["r²SCAN+rVV10 single point with band energies, 6 runs (24 atoms, 64 k-points, spin-polarised): from 62 s (bands at 2 k-points) to 9.4 min (bands at 320 k-points) on 16 vCPUs (AMD EPYC), summing to 25 min.", "BoltzTraP2, band interpolation and Boltzmann transport (24 atoms, 20 bands, 474 irreducible k-points): 6 s on 4 vCPUs (AMD EPYC).", "Together these used 6.6 vCPU-hours."]}}